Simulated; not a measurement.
{"series": "Diffusion of Sn along interfaces of Ru (hcp)", "what_changes": "the liner or cap", "about": "These values are gathered from the members' own records, and the series may have further members that aren't given here. A pair of members is compared in the methods that have both. The methods disagree on it if two put it in opposite orders, each by more than any stated margin, and it's otherwise too close to tell if one is within that margin. Signs are counted likewise. A percentage is null where the mean size is within the margin. Agreement between methods doesn't show that they're right.", "quantities": [{"quantity": "activation energy in the easiest direction, in eV", "methods_and_checks": ["r²SCAN forms and saddles in the DFT code, from a learned potential's search, with the other methods as single points on those structures, scaled to their own lattices. They're at 0 K, with one defect in a small periodic cell. Each activation energy counts from the lowest state in its own cell, so an interface that binds the mover can have a higher one than the crystal and still carry more. H, B, C, N and O were made to travel only as interstitials. Guests weren't tried inside the liner or cap. This sort missed its lab check, of activation energies along wires' interfaces. Differences between liners or caps were off by 0.39 eV, or 128% of their measured size. Real liners and caps are often amorphous, and ours are crystals."], "members": [{"member": "coincidence interface of Ru(0001) with N-terminated TiN(111)", "r²SCAN": 3.03, "PBEsol": 3.46, "RPBE": 2.82}, {"member": "coincidence interface of Ru(0001) with O-terminated α-quartz SiO2(0001)", "note": "For Sn in place of Ru, with one Ru vacancy, at the interface: the host can rebuild around it into a structure that is 0.09 eV lower in r²SCAN, at the relaxations' settings. That was set aside, so its forms here are only metastable, and a route through rebuilt ones might have a lower top. ", "r²SCAN": 3.06, "PBEsol": 3.41, "RPBE": 2.92}, {"member": "coincidence interface of Ru(0001) with Si-terminated 3C-SiC(111)", "r²SCAN": 3.53, "PBEsol": 3.88, "RPBE": 3.35}, {"member": "coincidence interface of Ru(0001) with Ta-terminated WC-type TaN(0001)", "note": "For Sn in place of Ru, with one Ru vacancy, at the interface: the host can rebuild around it into a structure that is 0.28 eV lower in r²SCAN, at the relaxations' settings. That was set aside, so its forms here are only metastable, and a route through rebuilt ones might have a lower top.", "r²SCAN": 3.69, "PBEsol": 3.9, "RPBE": 3.47}, {"member": "coincidence interface of Ru(0001) with Ti-terminated TiN(111)", "r²SCAN": 3.78, "PBEsol": 4.0, "RPBE": 3.52}], "agreement": {"margin": 0.05, "all methods": {"on_each_member's_sign": {"agree": 5, "disagree": 0}, "on_each_pair's_order": {"agree": 7, "disagree": 0, "too_close_to_tell": 3}}, "PBEsol against r²SCAN": {"on_each_member's_sign": {"agree": 5, "disagree": 0}, "on_each_pair's_order": {"agree": 8, "disagree": 0, "too_close_to_tell": 2}, "mean_difference": 0.312, "mean_absolute_difference_as_percent_of_the_mean_size": 9.1, "mean_absolute_difference_in_changes_between_members_as_percent_of_their_mean_size": 26.8}, "RPBE against r²SCAN": {"on_each_member's_sign": {"agree": 5, "disagree": 0}, "on_each_pair's_order": {"agree": 8, "disagree": 0, "too_close_to_tell": 2}, "mean_difference": -0.202, "mean_absolute_difference_as_percent_of_the_mean_size": 5.9, "mean_absolute_difference_in_changes_between_members_as_percent_of_their_mean_size": 13.1}}}, {"quantity": "segregation energy of the lowest state, in eV (negative where it's bound)", "methods_and_checks": ["r²SCAN forms and saddles in the DFT code, from a learned potential's search, with the other methods as single points on those structures, scaled to their own lattices. They're at 0 K, with one defect in a small periodic cell. Each activation energy counts from the lowest state in its own cell, so an interface that binds the mover can have a higher one than the crystal and still carry more. H, B, C, N and O were made to travel only as interstitials. Guests weren't tried inside the liner or cap. This sort missed its lab check, of activation energies along wires' interfaces. Differences between liners or caps were off by 0.39 eV, or 128% of their measured size. Real liners and caps are often amorphous, and ours are crystals."], "members": [{"member": "coincidence interface of Ru(0001) with N-terminated TiN(111)", "r²SCAN": -0.29, "PBEsol": -0.48, "RPBE": -0.34}, {"member": "coincidence interface of Ru(0001) with O-terminated α-quartz SiO2(0001)", "note": "For Sn in place of Ru, with one Ru vacancy, at the interface: the host can rebuild around it into a structure that is 0.09 eV lower in r²SCAN, at the relaxations' settings. That was set aside, so its forms here are only metastable, and a route through rebuilt ones might have a lower top. ", "r²SCAN": -1.41, "PBEsol": -1.52, "RPBE": -1.34}, {"member": "coincidence interface of Ru(0001) with Si-terminated 3C-SiC(111)", "r²SCAN": -0.82, "PBEsol": -0.78, "RPBE": -0.79}, {"member": "coincidence interface of Ru(0001) with Ta-terminated WC-type TaN(0001)", "note": "For Sn in place of Ru, with one Ru vacancy, at the interface: the host can rebuild around it into a structure that is 0.28 eV lower in r²SCAN, at the relaxations' settings. That was set aside, so its forms here are only metastable, and a route through rebuilt ones might have a lower top.", "r²SCAN": -0.46, "PBEsol": -0.51, "RPBE": -0.43}, {"member": "coincidence interface of Ru(0001) with Ti-terminated TiN(111)", "r²SCAN": -0.77, "PBEsol": -0.86, "RPBE": -0.74}], "agreement": {"margin": 0.05, "all methods": {"on_each_member's_sign": {"agree": 5, "disagree": 0}, "on_each_pair's_order": {"agree": 8, "disagree": 0, "too_close_to_tell": 2}}, "PBEsol against r²SCAN": {"on_each_member's_sign": {"agree": 5, "disagree": 0}, "on_each_pair's_order": {"agree": 8, "disagree": 0, "too_close_to_tell": 2}, "mean_difference": -0.08, "mean_absolute_difference_as_percent_of_the_mean_size": 12.8, "mean_absolute_difference_in_changes_between_members_as_percent_of_their_mean_size": 20.0}, "RPBE against r²SCAN": {"on_each_member's_sign": {"agree": 5, "disagree": 0}, "on_each_pair's_order": {"agree": 9, "disagree": 0, "too_close_to_tell": 1}, "mean_difference": 0.022, "mean_absolute_difference_as_percent_of_the_mean_size": 5.6, "mean_absolute_difference_in_changes_between_members_as_percent_of_their_mean_size": 9.2}}}, {"quantity": "activation energy in the easiest direction less the perfect crystal's, in eV", "methods_and_checks": ["r²SCAN forms and saddles in the DFT code, from a learned potential's search, with the other methods as single points on those structures, scaled to their own lattices. They're at 0 K, with one defect in a small periodic cell. Each activation energy counts from the lowest state in its own cell, so an interface that binds the mover can have a higher one than the crystal and still carry more. H, B, C, N and O were made to travel only as interstitials. Guests weren't tried inside the liner or cap. This sort missed its lab check, of activation energies along wires' interfaces. Differences between liners or caps were off by 0.39 eV, or 128% of their measured size. Real liners and caps are often amorphous, and ours are crystals."], "members": [{"member": "coincidence interface of Ru(0001) with N-terminated TiN(111)", "r²SCAN": -1.76, "PBEsol": -1.6, "RPBE": -1.63}, {"member": "coincidence interface of Ru(0001) with O-terminated α-quartz SiO2(0001)", "note": "For Sn in place of Ru, with one Ru vacancy, at the interface: the host can rebuild around it into a structure that is 0.09 eV lower in r²SCAN, at the relaxations' settings. That was set aside, so its forms here are only metastable, and a route through rebuilt ones might have a lower top. ", "r²SCAN": -1.73, "PBEsol": -1.65, "RPBE": -1.52}, {"member": "coincidence interface of Ru(0001) with Si-terminated 3C-SiC(111)", "r²SCAN": -1.25, "PBEsol": -1.18, "RPBE": -1.09}, {"member": "coincidence interface of Ru(0001) with Ta-terminated WC-type TaN(0001)", "note": "For Sn in place of Ru, with one Ru vacancy, at the interface: the host can rebuild around it into a structure that is 0.28 eV lower in r²SCAN, at the relaxations' settings. That was set aside, so its forms here are only metastable, and a route through rebuilt ones might have a lower top.", "r²SCAN": -1.09, "PBEsol": -1.16, "RPBE": -0.98}, {"member": "coincidence interface of Ru(0001) with Ti-terminated TiN(111)", "r²SCAN": -1.0, "PBEsol": -1.06, "RPBE": -0.92}], "agreement": {"margin": 0.05, "all methods": {"on_each_member's_sign": {"agree": 5, "disagree": 0}, "on_each_pair's_order": {"agree": 8, "disagree": 0, "too_close_to_tell": 2}}, "PBEsol against r²SCAN": {"on_each_member's_sign": {"agree": 5, "disagree": 0}, "on_each_pair's_order": {"agree": 8, "disagree": 0, "too_close_to_tell": 2}, "mean_difference": 0.036, "mean_absolute_difference_as_percent_of_the_mean_size": 6.4, "mean_absolute_difference_in_changes_between_members_as_percent_of_their_mean_size": 27.8}, "RPBE against r²SCAN": {"on_each_member's_sign": {"agree": 5, "disagree": 0}, "on_each_pair's_order": {"agree": 9, "disagree": 0, "too_close_to_tell": 1}, "mean_difference": 0.138, "mean_absolute_difference_as_percent_of_the_mean_size": 10.1, "mean_absolute_difference_in_changes_between_members_as_percent_of_their_mean_size": 14.4}}}, {"quantity": "activation energy of that mover's dilute flux in the easiest direction less the perfect crystal's, in eV (with the segregation energy counted)", "methods_and_checks": ["r²SCAN forms and saddles in the DFT code, from a learned potential's search, with the other methods as single points on those structures, scaled to their own lattices. They're at 0 K, with one defect in a small periodic cell. Each activation energy counts from the lowest state in its own cell, so an interface that binds the mover can have a higher one than the crystal and still carry more. H, B, C, N and O were made to travel only as interstitials. Guests weren't tried inside the liner or cap. This sort missed its lab check, of activation energies along wires' interfaces. Differences between liners or caps were off by 0.39 eV, or 128% of their measured size. Real liners and caps are often amorphous, and ours are crystals."], "members": [{"member": "coincidence interface of Ru(0001) with N-terminated TiN(111)", "r²SCAN": -2.05, "PBEsol": -2.08, "RPBE": -1.97}, {"member": "coincidence interface of Ru(0001) with O-terminated α-quartz SiO2(0001)", "note": "For Sn in place of Ru, with one Ru vacancy, at the interface: the host can rebuild around it into a structure that is 0.09 eV lower in r²SCAN, at the relaxations' settings. That was set aside, so its forms here are only metastable, and a route through rebuilt ones might have a lower top. ", "r²SCAN": -3.13, "PBEsol": -3.17, "RPBE": -2.87}, {"member": "coincidence interface of Ru(0001) with Si-terminated 3C-SiC(111)", "r²SCAN": -2.06, "PBEsol": -1.96, "RPBE": -1.88}, {"member": "coincidence interface of Ru(0001) with Ta-terminated WC-type TaN(0001)", "note": "For Sn in place of Ru, with one Ru vacancy, at the interface: the host can rebuild around it into a structure that is 0.28 eV lower in r²SCAN, at the relaxations' settings. That was set aside, so its forms here are only metastable, and a route through rebuilt ones might have a lower top.", "r²SCAN": -1.55, "PBEsol": -1.66, "RPBE": -1.41}, {"member": "coincidence interface of Ru(0001) with Ti-terminated TiN(111)", "r²SCAN": -1.77, "PBEsol": -1.92, "RPBE": -1.66}], "agreement": {"margin": 0.05, "all methods": {"on_each_member's_sign": {"agree": 5, "disagree": 0}, "on_each_pair's_order": {"agree": 8, "disagree": 0, "too_close_to_tell": 2}}, "PBEsol against r²SCAN": {"on_each_member's_sign": {"agree": 5, "disagree": 0}, "on_each_pair's_order": {"agree": 8, "disagree": 0, "too_close_to_tell": 2}, "mean_difference": -0.046, "mean_absolute_difference_as_percent_of_the_mean_size": 4.1, "mean_absolute_difference_in_changes_between_members_as_percent_of_their_mean_size": 16.8}, "RPBE against r²SCAN": {"on_each_member's_sign": {"agree": 5, "disagree": 0}, "on_each_pair's_order": {"agree": 9, "disagree": 0, "too_close_to_tell": 1}, "mean_difference": 0.154, "mean_absolute_difference_as_percent_of_the_mean_size": 7.3, "mean_absolute_difference_in_changes_between_members_as_percent_of_their_mean_size": 12.5}}}]}